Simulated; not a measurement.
{"film": "amorphous Ga–Zn oxide (Ga:Zn = 1:1)", "defect": "one F in place of an O", "series": "F atoms in place of O in amorphous Ga–Zn oxide (Ga:Zn = 1:1), from site to site", "method": "Plane-wave PAW DFT in our DFT code, at the one k-point (¼, ¼, ¼) and at the film's own fixed lattice. r²SCAN found the structures, with the middle of a smooth cutoff at 330 eV in the searches and then at 540 eV. HSE06, DD-PBE0 and HISS are single points at those structures, at 510 eV. DD-PBE0 has 1/ε∞ = 0.306 of exact exchange, by the film's calculated ε∞, and HISS is a double range-separated hybrid. An even number of electrons was relaxed without spin, and then tested for a lower magnetic state in r²SCAN, but not in the hybrids. \"HSE06, relaxed\" is no single point, but has each structure converged again in HSE06. At each charge DFT relaxed starting structures about the site. Where a first round of those gave a form of the wanted sort, with an even number of electrons, a learned potential proposed more. The lowest form of that sort was taken, which needn't be the lowest in the cell. Where hops were searched, it then settled, step by step, into any lower minimum that it reaches with its charge kept, either over less than 0.2 eV or, if that minimum is no hop away, by a way no higher than its lowest hop. The film wasn't annealed about it. At +1 it's the ion F⁻ at the chosen O's site, or within 2.5 Å of it. At −1, r²SCAN searched for a form that traps two further electrons on metals, of which one lies within 4.2 Å of that site or of the ion. Where there is none, or the level (+1/−1) lies over the conduction edge, it's a shallow donor as far as this search shows, and any such trap is at most metastable. Its starts had the ion at or beside its site, so that form and level are for an ion that has had no time to diffuse away. Parting into a neutral vacancy and a distant ion is often lower, and is estimated apart, where both were calculated. That adds the vacancy's formation energy to that of the added ion that is its cell's lowest in r²SCAN, with no interaction or barrier. Charge 0 wasn't searched, since all three traps of one electron that we tested gave it to the band in a larger cell. A hop moves the defect by over 1.5 Å, or changes which anions are bonded to each other. It keeps its charge all the way, and in r²SCAN has a barrier back of at least 0.15 eV. Ways on which the charge leaves for a band weren't aimed at, and don't count. A move of under 2.5 Å counts only if the ion both loses a metal and gains one. Changing places with an O was hardly searched. A hop may only cross the void that it's in, and leaving that can take several times as much, so the lowest doesn't show how mobile it is. Its hops were aimed at places between the film's atoms. Most leave its own site vacant, though an O may move in. Those by way of a second vacancy, which may be far lower, weren't searched. A hop's barrier is r²SCAN's highest saddle over the start, with no zero-point energy or correction for images. Where it has several, those within 0.1 eV of that one were tested too, and some lower ones, as where its prefactor is large. Its rate adds the waiting time over any of them that lengthens the wait by a quarter or more in some method. An untested one may still be the slowest. A rate is along that one way, and counts no time in any minimum but the start. A hop's end may fall further. A single hop may be undone, so these aren't the activation energies of diffusion. Climbing-image nudged elastic bands (NEBs) ran towards the likeliest neighbouring minima. A saddle was sought at each hump, and any that converged was relaxed down both sides, until saddles, or NEBs with no hump, joined the two ends, or a few rounds had run. The lowest hops found are given, with each sort of end in turn. Rates are from harmonic transition-state theory with quantum modes and no thermal expansion, times Skodje and Truhlar's tunnelling factor for a parabolic barrier. A prefactor is one saddle's rate divided by exp(−barrier/kT), so it includes the zero-point energy, which the barrier leaves out. Every method's rate has r²SCAN's prefactor, in which any other mode within 15 cm⁻¹ of zero counts as 15. The modes are the whole cell's, at the lower cutoff. Structures and charges are r²SCAN's. A way that was still unjoined after a few rounds of NEBs was dropped, unless those put it under every joined hop, in which case more were run. In, Ga and Zn count as bonded to O, F or N within 2.65, 2.35 and 2.5 Å, and to Cl within 0.35 more. Two anions are bonded within 2.1 Å, or 2.3 with Cl. A metal's count of O leaves out an added O₂. Its bond to O is broken or made if it passes that length by 0.15 Å on both sides.", "film's_making": "The film is modelled by 8 cubic, periodic and stoichiometric cells of 162 atoms, with no surface and no hydrogen of their own. A learned potential cooled each from a melt, at 10 K/ps from 1,900 to 700 K, at no pressure. r²SCAN relaxed the cells to zero pressure, though a cube keeps a shear stress of about 1 GPa, and aged them: it put a vacancy (neutral, and +2) or a proton at each O, or a hydride beside each metal atom, relaxed, undid that and relaxed again, and kept any form that was over 0.04 eV lower with no O–O or metal–metal bond. A wider search can still find lower ones. A sputtered or ALD film isn't made so, and its structure may differ.", "known_errors": "At 14 sites of seven such defects in two compositions, r²SCAN's search was repeated with about twice the starts and paths. Two, of F and Cl in an O's place, found lower starts and hadn't ended. Of the others' 14 lowest barriers, eight stayed within 0.05 eV, and six fell, by 3 to 23%, so a lower hop is often missed. Converged again in cells four times as large, in r²SCAN at the lower cutoff, 13 barriers moved by 0.06 eV (root mean square; 4% of their mean), and one of them by about 20%. Another, which moves 26 atoms, didn't converge there. At the same structures, 94 r²SCAN barriers, none of them O₂'s, differed in VASP by 0.05 eV (root mean square; 4% of their mean), and the oxide ion's by 9%. Against the RPA at the same structures, 131 barriers of F, Cl, N₂ and the oxide ion differed by 8% in r²SCAN, 4% in HSE06, 5% in DD-PBE0 and 14% in HISS (root mean squares, over their mean of 1.3 eV). These defects' prefactors weren't tested, and nor was the harmonic approximation.", "lab_check": "We know of no measured barrier or rate that is surely this defect's, so these values are unchecked.", "cell": {"atoms": "Ga36 Zn36 O90", "side_Å": 12.61, "film's_density_g/cm³": 5.17}, "site": "cell 1, site 110 (GaZn3), an O that was chosen at random, apart from its cell's others", "charges": [{"charge": "+1", "start": {"it_is": "a fluoride ion", "its_anions": [{"atom": "F", "its_metals_(and_how_many_O_each_has)": "Zn at 1.98 Å (3 O), Zn at 2.02 Å (4 O), Zn at 2.07 Å (3 O)", "Bader_charge_e": -0.79}]}, "search": "18 relaxations at neighbouring places, 12 NEBs and 12 saddles, some of which may be the same", "hops": [{"hop": "F moves to another place", "its_move_Å": 3.64, "its_metals": {"kept": "Zn", "lost": "Zn2", "gained": "GaZn"}, "from_its_site_at_the_start_and_the_end_Å": [0.3, 3.4], "an_O_ends_within_1_Å_of_where_it_was": false, "saddles_on_the_way": 3, "film's_change": {"furthest_move": "F by 3.64 Å", "move_over_0.5_Å": "1 F, 3 O and 1 Zn", "bonds_broken": "1 Ga–O and 3 Zn–O", "bonds_made": "2 Zn–O"}, "saddle": {"its_unstable_mode_moves_most": "F", "its_anions": [{"atom": "F", "its_metals_(and_how_many_O_each_has)": "Ga at 1.90 Å (3 O), Zn at 2.02 Å (3 O), Ga at 2.16 Å (4 O)", "Bader_charge_e": -0.79}], "atoms_within_3.5_Å_of_the_moving_F_xyz": "F 0.00 0.00 0.00; Ga -0.51 1.67 -0.76; Zn 1.63 0.14 1.19; Ga -2.02 -0.77 -0.08; O -0.98 -2.29 0.33; O -2.21 1.03 -0.63; O 1.95 1.68 -0.01; O 0.36 1.45 -2.35; O 0.87 -1.05 2.48; O -1.49 1.30 2.36; Zn -0.57 -2.73 -1.48; Ga 0.13 -2.67 1.78", "imaginary_wavenumber_cm⁻¹": 67}, "end": {"it_is": "a fluoride ion", "its_anions": [{"atom": "F", "its_metals_(and_how_many_O_each_has)": "Ga at 1.84 Å (3 O), Zn at 2.16 Å (3 O), Zn at 2.50 Å (4 O)", "Bader_charge_e": -0.78}]}, "end_over_the_start_eV": {"r²SCAN": 1.22, "HSE06": 1.23, "DD-PBE0": 1.24, "HISS": 1.27, "HSE06, relaxed": 1.22}, "barrier_eV": {"r²SCAN": 1.95, "HSE06": 2.0, "DD-PBE0": 2.01, "HISS": 2.07, "HSE06, relaxed": 2.0}, "barrier's_range_across_methods": {"eV": 0.12, "percent_of_their_mean": 6}, "zero-point_change_eV": 0.04, "rates": {"100 °C": {"prefactor_THz": 2.6, "log10_of_the_rate_per_second": {"r²SCAN": -13.9, "HSE06": -14.6, "DD-PBE0": -14.8, "HISS": -15.6, "HSE06, relaxed": -14.6}, "range_in_decades": 1.7}, "250 °C": {"prefactor_THz": 3.3, "log10_of_the_rate_per_second": {"r²SCAN": -6.2, "HSE06": -6.8, "DD-PBE0": -6.9, "HISS": -7.4, "HSE06, relaxed": -6.8}, "range_in_decades": 1.2}, "400 °C": {"prefactor_THz": 3.6, "log10_of_the_rate_per_second": {"r²SCAN": -2.0, "HSE06": -2.4, "DD-PBE0": -2.5, "HISS": -3.0, "HSE06, relaxed": -2.4}, "range_in_decades": 0.9}}}], "barriers_of_the_other_hops_that_were_found,_in_r²SCAN_at_the_lower_cutoff_eV": [2.29, 2.93]}], "note_on_the_runs": "A run of rough relaxations has up to four, with the time of all and the steps of the longest.", "run_times": ["rough r²SCAN relaxations of a search, in our DFT code, 5 runs (162 atoms): 362 to 883 s each on 4 vCPUs (Intel Xeon).", "rough r²SCAN bands, with their saddles and descents, in our DFT code, 12 runs (162 atoms): 365 to 2,557 s each on 4 vCPUs (AMD EPYC, Intel Xeon).", "r²SCAN saddle search and single point, in our DFT code (162 atoms): 342 s on 8 vCPUs (AMD EPYC 9755).", "single points in HSE06, DD-PBE0, HISS, with the search for lower states, in our DFT code, 2 runs (162 atoms): 37 to 39 s each on one H100.", "HSE06 saddle search and single point, in our DFT code (162 atoms): 28 s on one H100.", "r²SCAN relaxation and single point, in our DFT code (162 atoms): 264 s on 8 vCPUs (AMD EPYC 9755).", "HSE06 relaxation and single point, in our DFT code (162 atoms): 21 s on one H100.", "the whole cell's rough r²SCAN force constants, by finite differences, in our DFT code, 2 runs (162 atoms): 188 to 189 s each on one H100."]}